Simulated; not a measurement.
{"formula": "Mg2IrZn", "space_group": "Cmcm", "property": "Bader charges", "method": {"name": "r²SCAN, with Bader's analysis of the density", "program": "our DFT code", "known_error": "In our tests on over 100 crystals, our DFT code's and VASP's mean charges of an element differed by 0.01 e in the median, and by about 0.3 e at most, in perchlorates, where our DFT code's match a calculation with all the electrons."}, "notes": ["A Bader charge is not an oxidation state: in a salt it's usually smaller, and in an alloy it also counts how the atoms share the space.", "Our own script averages the atoms' charges, and gives any maximum of the density on a bond between two like atoms of a non-metal or metalloid to those atoms.", "Electrons between the atoms, as in an electride, count as an atom's unless the density has a maximum there.", "The values leave out spin–orbit coupling."], "structure": {"cell": {"a": 8.045, "b": 6.786, "c": 4.847}, "sites": [["Mg", "8g", 0.1816, 0.3462, 0.25], ["Ir", "4c", 0, 0.6794, 0.25], ["Zn", "4a", 0, 0, 0]], "relaxed_in": "r²SCAN", "starting_structure": "a guess, made by putting other elements into another crystal's structure, and relaxing or resizing it with learned potentials"}, "values": {"mean_charges_e": {"Mg": 1.56, "Ir": -2.93, "Zn": -0.19}, "mean_basin_volumes_Å3": {"Mg": 6.1, "Ir": 36.4, "Zn": 17.5}}, "ground_state": {"method": "r²SCAN", "program": "our DFT code", "energy_above_hull_meV_per_atom": 0, "magnetic_order": "none"}, "run_times": {"this_property": ["Our DFT code, r²SCAN single point with Bader charges (8 atoms, 600 k-points): 25 s on 4 vCPUs (AMD EPYC)."]}}